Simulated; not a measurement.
{"formula": "Y2CrIr3", "space_group": "R-3m", "property": "Bader charges", "method": {"name": "r²SCAN, with Bader's analysis of the density", "program": "our DFT code", "known_error": "In our tests on over 100 crystals, our DFT code's and VASP's mean charges of an element differed by 0.01 e in the median, and by about 0.3 e at most, in perchlorates, where our DFT code's match a calculation with all the electrons."}, "notes": ["A Bader charge is not an oxidation state: in a salt it's usually smaller, and in an alloy it also counts how the atoms share the space.", "Our own script averages the atoms' charges, and gives any maximum of the density on a bond between two like atoms of a non-metal or metalloid to those atoms.", "Electrons between the atoms, as in an electride, count as an atom's unless the density has a maximum there.", "The values leave out spin–orbit coupling.", "The remaining notes are on the crystal's structure and ground state.", "r²SCAN can give a metal moments that are too large, or that the real one lacks, and can choose the wrong order."], "structure": {"cell": {"a": 5.49, "c": 12.206}, "sites": [["Y", "6c", 0, 0, 0.3737], ["Cr", "3a", 0, 0, 0], ["Ir", "9d", 0.5, 0, 0.5]], "relaxed_in": "r²SCAN", "starting_structure": "a guess, made by putting other elements into another crystal's structure, and relaxing or resizing it with learned potentials"}, "values": {"mean_charges_e": {"Y": 1.67, "Cr": 0.67, "Ir": -1.33}, "mean_basin_volumes_Å3": {"Y": 14.1, "Cr": 11.8, "Ir": 22.1}}, "ground_state": {"method": "r²SCAN", "program": "our DFT code", "energy_above_hull_meV_per_atom": 0, "magnetic_order": "antiferromagnetic"}, "run_times": {"this_property": ["Our DFT code, r²SCAN single point with Bader charges (12 atoms, 500 k-points, spin-polarised): 33 s on 16 vCPUs (AMD EPYC)."]}}